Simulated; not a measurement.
{"formula": "RbLuSiS4", "space_group": "Pnma", "property": "band gap", "method": {"name": "HSE06, without phonons or spin–orbit coupling, but for the values that name the coupling", "program": "dft", "known_error": "In our tests on 150 semiconductors to which it gave 1 to 4 eV, HSE06 missed the measured gap by 0.3 eV on average, and was up to about 1 eV too narrow in ionic ones."}, "notes": ["HSE06's band edges were sought on its k-mesh, at points where the ground state's bands lie at or near their edges, and where its own levels pointed to a narrower gap. So a place that symmetry doesn't fix is usually taken from those bands, and is only rough.", "Coordinates of k are in the reciprocal axes of the conventional cell."], "values": {"band_gap_eV": 3.66, "gap_type": "indirect", "valence_top_at": "Γ", "conduction_bottom_at": "zone-boundary point k = (0.5, 0, 0.5)", "least_direct_gap_eV": 3.78, "least_direct_gap_at": "near k = (0, 0, 0.47)", "band_gap_with_spin_orbit_eV": 3.66}, "structure": {"cell": {"a": 16.811, "b": 6.57, "c": 6.234}, "sites": [["Rb", "4c", 0.2196, 0.25, 0.0161], ["Lu", "4c", 0.4764, 0.25, 0.203], ["Si", "4c", 0.4166, 0.25, 0.7042], ["S", "4c", 0.0356, 0.25, 0.8997], ["S", "4c", 0.3403, 0.25, 0.4386], ["S", "8d", 0.1011, 0.4992, 0.4156]], "relaxed_in": "r²SCAN+rVV10", "starting_structure": "a guess, made by putting other elements into another crystal's structure, and relaxing or resizing it with learned potentials"}, "ground_state": {"method": "r²SCAN+rVV10", "program": "dft", "energy_above_hull_meV_per_atom": 12, "band_gap_eV": 3.02, "magnetic_order": "none"}, "notes_on_the_results": {"notes": ["Spin–orbit coupling doesn't change the gap in r²SCAN on this structure, and so is taken not to change HSE06's.", "The remaining notes are on the crystal's structure and ground state.", "The crystal lies 12 meV per atom above another structure of this formula, one built by analogy with a form of RbBiSiS₄, in space group P2_1/c."]}, "run_times": {"this_property": ["HSE06 single point with band energies (28 atoms, 8 k-points, bands at 3 k-points): 38 s on 16 vCPUs (Intel Xeon).", "r²SCAN single point (28 atoms, 18 k-points): 33 s on 4 vCPUs (Intel Xeon).", "r²SCAN single point (28 atoms, 60 k-points): 14 s on 16 vCPUs (Intel Xeon).", "r²SCAN single point with band energies, 3 runs (28 atoms, 18 k-points): from 14 s (bands at 7 k-points) to 40 s (bands at 36 k-points) on 16 vCPUs (Intel Xeon), summing to 77 s.", "r²SCAN+SOC single point with band energies (28 atoms, 18 k-points, with a search for the band edges over many further k-points): 59 s on 16 vCPUs (Intel Xeon).", "Together these used 52 vCPU-minutes.", "Of these, the runs added for a study of the band edges with spin–orbit coupling (methods run: r²SCAN, r²SCAN+SOC) used 42 vCPU-minutes.", "A calculation may also rest on runs that weren't added for it."]}}